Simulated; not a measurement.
{"material": "Cmcm ZrTe₅(021) on Cmc2₁ Ge₂ON₂(100)", "family": "metals on semiconductors and insulators", "design": {"substrate": "Ge2ON2", "film": "ZrTe5", "fit": 1}, "method": "One abrupt interface between two stoichiometric slabs in vacuum, at 0 K, with the film strained to the substrate. Indices are on the axes of each space group's standard setting. Each crystal was relaxed beforehand in r²SCAN+rVV10 in VASP. The learned potential PET-MAD ranked its faces and endings, and with D3 chose the arrangement, and but for magnetic metals and some other magnets set the film's thinning and inner displacements and each slab's far face, which DFT holds as they are. r²SCAN+rVV10 in our DFT code (PAW, 480 eV, dipole correction) relaxed up to 6 Å on each side of the interface, and the same atoms of each slab alone, for up to three pairs of endings. The values are those of the pair with the highest work of separation less the cost of its two cuts, which is the potential's less what the bare slabs gain in DFT. Band edges are those of the unstrained bulk crystals in HSE06, plus any spin–orbit shift from r²SCAN in VASP, lined up by the atoms' potentials in each slab's middle, and followed to the interface along any field there.", "check_against_measurements": {"summary": "The barriers were compared with published measurements on 249 pairs, whatever face was measured and with a pair's two barriers related by its measured gap, and were 0.45 eV off for electrons and 0.53 for holes (root mean square), with the largest misses on wide gaps. Their differences between two substrates under one metal beat predicting none, though for electrons only narrowly without the gaps of over 5 eV, but those between two metals on one substrate didn't: they were 0.44 eV off against 0.38, though 70% of those measured at 0.2 eV or more had the right sign. The works were compared with those of 62 pairs, mostly from liquid drops on ceramics or glass and then raised by 28% (the median by which the solid metals' calculated surface energies exceed their liquids' measured surface tensions), and were 0.76 J/m² too high on average, most of all on nitrides, SiC and diamond, and their differences were worse than predicting none (1.04 against 0.54 J/m²). The dipole is unchecked. Where two metals' barriers were calculated to differ by 0.65 eV or more, the measured difference was typically a third of that, so a ranking of metals is the calculation's, and may not hold in real contacts. The 25 electron barriers that were calculated at 0.6 eV or less, with 1.5 eV or more for holes, were 0.5 eV too low on average. About a fifth of the library was added after this comparison: most of its magnets, ordered alloys and semimetals, every crystal of over 24 atoms, and those with Pr, Nd or a noble gas. Eleven electron barriers with those metals, seven of them Cr's, were then 0.77 eV off, or 0.43 without Cr on BN, which was 2.2 eV too low. Three more were stopped unfinished.", "properties": {"electron barrier": {"bar": "missed, with an error in a change of substrate of 0.63 eV, against a bar of 0.40 and 1.31 for predicting no change", "least_change_taken_as_resolved": "0.65 eV"}, "hole barrier": {"bar": "missed, with an error in a change of substrate of 0.80 eV, against a bar of 0.40 and 1.71 for predicting no change", "least_change_taken_as_resolved": "0.8 eV"}}, "failed": {"a barrier's change between two metals on one substrate": "an error of 0.44 eV, against a bar of 0.40 and 0.38 for predicting no change", "work of separation": "an error in a change of 1.04 J/m², against a bar of 0.45 and 0.54 for predicting no change"}}, "known_limit": "Against measurements of liquid metals on crystals with a gap, this method's works of separation did worse than predicting no change. They are those of ideal, clean faces, and can be many times the measured ones, above all on diamond, SiC and nitrides.", "warnings": ["Nothing tests how far the two crystals would react in time, or whether this interface could be grown. Other faces, endings or oxygen contents can give very different values."], "caution": "Some of these results are doubtful; see the notes after them.", "substrate": {"formula": "Ge2ON2", "space_group": "Cmc2_1", "lattice_lengths_A": [9.301, 5.747, 5.109], "face": "(100)", "cells_in_the_ending": 1, "outer_planes_before_relaxing": "O, Ge₂N₂ at 1.8 Å, Ge₂N₂ at 2.9 Å (the cut goes through a plane of O₂, and leaves it partly filled, with O)", "on_the_relaxed_bare_face": "each element's outermost atom lies at a depth of 0.0 Å for O, 1.5 Å for Ge and 2.0 Å for N", "hse06_gap_eV": 4.46, "r2scan_rvv10_gap_without_spin_orbit_coupling_eV": 3.38, "spin_orbit_coupling_included": true, "bare_ionisation_energy_eV": 10.54, "bare_electron_affinity_eV": 6.09}, "film": {"formula": "ZrTe5", "space_group": "Cmcm", "lattice_lengths_A": [4.016, 14.85, 13.684], "face": "(021)", "cells_in_the_ending": 1, "outer_planes_before_relaxing": "Te, Te at 1.3 Å, ZrTe at 1.9 Å, Te₂ at 2.7 Å", "on_the_relaxed_bare_face": "each element's outermost atom lies at a depth of 0.0 Å for Te and 2.0 Å for Zr", "note": "The lattice lengths are the unstrained crystal's, and the bare levels the strained film's.", "bare_work_function_eV": 4.56}, "fit": "2 cells of ZrTe₅(021) on 4 of Ge₂ON₂(100), with [100] along [01-1], in 117.4 Å² and 208 atoms; the film is strained by −1.8% and −4.3% in the plane and +3.5% along its normal", "values": {"electron_barrier_eV": 1.76, "hole_barrier_eV": 2.69, "work_of_separation_J_per_m2": 1.0, "shortest_distance_across_A": 2.09, "interface_dipole_eV": -3.29}, "standard_errors": {"electron_barrier_eV": 0.06, "hole_barrier_eV": 0.06, "interface_dipole_eV": 0.06}, "definitions": {"electron_barrier_eV": "The substrate's conduction edge less the Fermi level.", "hole_barrier_eV": "The Fermi level less the substrate's valence edge.", "work_of_separation_J_per_m2": "The energy to part the interface into two relaxed slabs, with the film still strained.", "shortest_distance_across_A": "The shortest distance between an atom of the substrate and one of the film.", "interface_dipole_eV": "How far joining raises the film's levels against the substrate's, from where a common vacuum level puts them.", "standard_errors": "Rough allowances for tied endings, a field in a slab, charge in r²SCAN's bands or a semimetal's gap on the k-mesh. They aren't statistical, and leave out the method's own error."}, "search": ["the learned potential PET-MAD, with D3's dispersion, relaxed 32 placings of 2 pairs of endings, and has a work of separation of 0.96 J/m² for this one", "Ge₂ON₂ ends, before relaxing and in one cell of its face, in O, Ge₂N₂ at 1.8 Å, Ge₂N₂ at 2.9 Å (the cut goes through a plane of O₂, and leaves it partly filled, with O)", "ZrTe₅ ends, before relaxing and in one cell of its face, in Te, Te at 1.3 Å, ZrTe at 1.9 Å, Te₂ at 2.7 Å"], "other_endings": ["in the same DFT with ZrTe₅ ending in Te₂, Te at 0.6 Å, Te at 2.0 Å, ZrTe at 2.5 Å, which ranks 0.08 J/m² behind: electron barrier 1.30 eV, hole barrier 3.15 eV, dipole −2.81 eV and work of separation 0.92 J/m², with a bare work function of 4.58 eV for ZrTe₅ and Te–O nearest across (its joined cell's furthest atom, of Te, moved 2.19 Å; less sure, for states deep in a bare slab's gap and a rearranged joined cell)"], "bonding": "shortest distance across 2.09 Å (Te–O, the film's atom first); contacts within 1.17 times their covalent radii and 0.7 Å of both atoms' shortest: Te–O 1.7 per nm² at 2.09–2.10 Å, Zr–O 1.7 per nm² at 2.23–2.26 Å, Te–Ge 1.7 per nm² at 2.57–2.63 Å", "structure": {"cell_A": [[5.109, 5.747, 0.0], [-10.218, 11.494, 0.0], [0.0, 0.0, 44.8]], "symbols": "O Ge Ge N N N N Ge Ge O O Ge Ge N N N N Ge Ge O O Ge Ge N N N N Ge Ge O O Ge Ge N N N N Ge Ge O O Ge Ge N N N N Ge Ge O O Ge Ge N N N N Ge Ge O O Ge Ge N N N N Ge Ge O O Ge Ge N N N N Ge Ge O O Ge Ge N N N N Ge Ge O O Ge Ge N N N N Ge Ge O O Ge Ge N N N N Ge Ge O O Ge Ge N N N N Ge Ge O O Ge Ge N N N N Ge Ge O O Ge Ge N N N N Ge Ge O O Ge Ge N N N N Ge Ge O O Ge Ge N N N N Ge Ge O Te Te Te Te Te Zr Te Te Zr Te Te Te Te Te Te Te Te Zr Te Te Zr Te Te Te Te Te Te Te Te Zr Te Te Zr Te Te Te Te Te Te Te Te Zr Te Te Zr Te Te Te", "substrate_atoms": 160, "positions_from_the_learned_potential_A": [[-4.67, 10.11, 6.6], [-5.03, 10.54, 8.15], [-2.57, 6.53, 8.75], [-1.72, 10.75, 8.69], [-4.32, 6.51, 8.69], [-4.34, 9.43, 9.54], [-1.73, 7.93, 9.4], [-2.55, 9.53, 9.78], [-5.05, 7.79, 9.78], [-4.71, 7.2, 11.4], [-2.1, 10.02, 11.4], [-5.09, 7.73, 13.03], [-2.54, 9.51, 13.03], [-1.78, 7.87, 13.31], [-4.33, 9.37, 13.31], [-4.33, 6.49, 14.15], [-1.78, 10.75, 14.15], [-2.54, 6.64, 14.44], [-5.09, 10.6, 14.44], [-4.65, 10.07, 16.06], [-2.09, 7.17, 16.06], [-5.09, 10.6, 17.68], [-2.54, 6.64, 17.68], [-1.78, 10.75, 17.97], [-4.33, 6.49, 17.97], [-4.33, 9.37, 18.8], [-1.78, 7.87, 18.8], [-2.54, 9.51, 19.09], [-5.09, 7.73, 19.09], [-4.68, 7.25, 20.75], [-2.14, 10.04, 20.74], [-5.1, 7.8, 22.36], [-2.55, 9.49, 22.35], [-1.75, 7.87, 22.64], [-4.3, 9.38, 22.78], [-4.28, 6.52, 23.45], [-1.75, 10.76, 23.44], [-2.46, 6.66, 23.84], [-5.12, 10.62, 23.88], [-2.18, 7.1, 25.46], [-4.67, 15.86, 6.6], [-5.03, 16.29, 8.15], [-2.57, 12.28, 8.75], [-6.83, 10.75, 8.69], [-4.32, 12.25, 8.69], [-4.34, 15.18, 9.54], [-6.83, 7.93, 9.4], [-7.66, 9.53, 9.78], [-5.05, 13.53, 9.78], [-4.71, 12.94, 11.4], [-7.2, 10.02, 11.4], [-5.09, 13.47, 13.03], [-7.65, 9.51, 13.03], [-6.89, 7.87, 13.31], [-4.33, 15.11, 13.31], [-4.33, 12.24, 14.15], [-6.89, 10.75, 14.15], [-2.54, 12.39, 14.44], [-5.09, 16.35, 14.44], [-4.65, 15.82, 16.06], [-2.09, 12.91, 16.06], [-5.09, 16.35, 17.68], [-2.54, 12.39, 17.68], [-6.89, 10.75, 17.97], [-4.33, 12.24, 17.97], [-4.33, 15.11, 18.8], [-6.89, 7.87, 18.8], [-7.65, 9.51, 19.09], [-5.09, 13.47, 19.09], [-4.69, 13.0, 20.75], [-7.23, 9.99, 20.71], [-5.08, 13.49, 22.39], [-7.65, 9.52, 22.34], [-6.87, 7.89, 22.73], [-4.3, 15.11, 22.77], [-4.32, 12.23, 23.51], [-6.82, 10.81, 23.31], [-2.54, 12.42, 23.85], [-5.04, 16.45, 23.8], [-2.24, 12.7, 25.54], [0.44, 4.37, 6.6], [0.08, 4.79, 8.15], [-7.68, 12.28, 8.75], [3.39, 5.01, 8.69], [-9.43, 12.25, 8.69], [0.77, 3.69, 9.54], [-6.83, 13.68, 9.4], [2.55, 3.78, 9.78], [0.06, 2.04, 9.78], [0.4, 1.45, 11.4], [3.01, 4.27, 11.4], [0.02, 1.98, 13.03], [2.57, 3.77, 13.03], [-6.89, 13.62, 13.31], [0.78, 3.62, 13.31], [-9.44, 12.24, 14.15], [3.33, 5.0, 14.15], [-7.65, 12.39, 14.44], [0.02, 4.85, 14.44], [0.46, 4.33, 16.06], [-7.2, 12.91, 16.06], [0.02, 4.85, 17.68], [-7.65, 12.39, 17.68], [3.33, 5.0, 17.97], [-9.44, 12.24, 17.97], [0.78, 3.62, 18.8], [-6.89, 13.62, 18.8], [2.57, 3.77, 19.09], [0.02, 1.98, 19.09], [0.35, 1.37, 20.67], [3.12, 4.27, 20.7], [0.06, 2.02, 22.25], [2.62, 3.81, 22.31], [-6.84, 13.71, 22.79], [0.77, 3.73, 22.33], [-9.37, 12.26, 23.25], [3.37, 5.06, 23.46], [-7.64, 12.39, 23.77], [0.09, 4.82, 23.67], [-7.6, 12.3, 25.53], [0.44, 10.11, 6.6], [0.08, 10.54, 8.15], [2.54, 6.53, 8.75], [-1.72, 5.01, 8.69], [0.79, 6.51, 8.69], [0.77, 9.43, 9.54], [-1.73, 2.19, 9.4], [-2.55, 3.78, 9.78], [0.06, 7.79, 9.78], [0.4, 7.2, 11.4], [-2.1, 4.27, 11.4], [0.02, 7.73, 13.03], [-2.54, 3.77, 13.03], [-1.78, 2.13, 13.31], [0.78, 9.37, 13.31], [0.78, 6.49, 14.15], [-1.78, 5.0, 14.15], [2.57, 6.64, 14.44], [0.02, 10.6, 14.44], [0.46, 10.07, 16.06], [3.02, 7.17, 16.06], [0.02, 10.6, 17.68], [2.57, 6.64, 17.68], [-1.78, 5.0, 17.97], [0.78, 6.49, 17.97], [0.78, 9.37, 18.8], [-1.78, 2.13, 18.8], [-2.54, 3.77, 19.09], [0.02, 7.73, 19.09], [0.47, 7.23, 20.73], [-2.16, 4.28, 20.73], [0.03, 7.69, 22.35], [-2.46, 3.77, 22.37], [-1.7, 2.18, 22.8], [0.86, 9.31, 22.76], [0.82, 6.51, 23.52], [-1.71, 5.03, 23.45], [2.62, 6.67, 23.88], [-0.01, 10.73, 23.3], [2.78, 6.98, 25.67], [-6.87, 10.55, 38.2], [-6.6, 7.74, 37.78], [-4.93, 16.54, 37.77], [-2.85, 4.56, 36.31], [-0.13, 2.14, 35.86], [-8.09, 11.64, 35.67], [-4.65, 6.15, 34.93], [-7.85, 8.85, 34.88], [0.72, 9.1, 34.12], [2.95, 7.13, 33.96], [-4.56, 16.22, 33.48], [-2.28, 4.05, 32.14], [-5.77, 7.16, 31.65], [-2.91, 7.11, 31.5], [-6.45, 10.35, 30.92], [2.81, 6.99, 29.45], [-4.36, 15.76, 29.61], [-7.0, 8.13, 29.03], [1.17, 8.75, 28.05], [-4.23, 8.29, 27.98], [-1.07, 2.52, 27.13], [0.84, 1.45, 29.3], [-5.78, 10.12, 26.58], [-9.42, 11.3, 26.27], [-4.32, 13.42, 38.2], [-4.04, 10.61, 37.78], [-7.48, 13.67, 37.77], [-0.3, 7.43, 36.31], [2.43, 5.01, 35.86], [-5.54, 14.52, 35.67], [-2.1, 9.03, 34.93], [-5.3, 11.73, 34.88], [-1.84, 6.22, 34.12], [0.39, 4.26, 33.96], [-7.11, 13.35, 33.48], [0.28, 6.92, 32.14], [-3.22, 10.03, 31.65], [-0.35, 9.98, 31.5], [-3.72, 13.01, 31.14], [-0.06, 4.47, 29.2], [-6.46, 12.89, 29.54], [-4.17, 11.08, 28.86], [-1.44, 5.74, 27.02], [-1.48, 11.12, 28.24], [1.49, 5.95, 27.15], [-6.45, 15.45, 27.53], [-3.72, 13.32, 26.85], [1.2, 3.48, 25.56]], "relaxed_positions_A": [[-4.67, 10.11, 6.6], [-5.03, 10.54, 8.15], [-2.57, 6.53, 8.75], [-1.72, 10.75, 8.69], [-4.32, 6.51, 8.69], [-4.34, 9.43, 9.54], [-1.73, 7.93, 9.4], [-2.55, 9.53, 9.78], [-5.05, 7.79, 9.78], [-4.71, 7.2, 11.4], [-2.1, 10.02, 11.4], [-5.09, 7.73, 13.03], [-2.54, 9.51, 13.03], [-1.78, 7.87, 13.31], [-4.33, 9.37, 13.31], [-4.33, 6.49, 14.15], [-1.78, 10.75, 14.15], [-2.54, 6.64, 14.44], [-5.09, 10.6, 14.44], [-4.65, 10.07, 16.06], [-2.09, 7.17, 16.06], [-5.09, 10.6, 17.68], [-2.54, 6.64, 17.68], [-1.78, 10.75, 17.97], [-4.33, 6.49, 17.97], [-4.33, 9.37, 18.8], [-1.78, 7.87, 18.8], [-2.54, 9.51, 19.09], [-5.09, 7.73, 19.09], [-4.67, 7.19, 20.71], [-2.02, 10.0, 20.7], [-5.09, 7.85, 22.31], [-2.58, 9.53, 22.31], [-1.73, 7.91, 22.65], [-4.33, 9.44, 22.61], [-4.27, 6.54, 23.38], [-1.76, 10.79, 23.38], [-2.48, 6.68, 23.78], [-5.01, 10.54, 24.15], [-2.18, 7.08, 25.43], [-4.67, 15.86, 6.6], [-5.03, 16.29, 8.15], [-2.57, 12.28, 8.75], [-6.83, 10.75, 8.69], [-4.32, 12.25, 8.69], [-4.34, 15.18, 9.54], [-6.83, 7.93, 9.4], [-7.66, 9.53, 9.78], [-5.05, 13.53, 9.78], [-4.71, 12.94, 11.4], [-7.2, 10.02, 11.4], [-5.09, 13.47, 13.03], [-7.65, 9.51, 13.03], [-6.89, 7.87, 13.31], [-4.33, 15.11, 13.31], [-4.33, 12.24, 14.15], [-6.89, 10.75, 14.15], [-2.54, 12.39, 14.44], [-5.09, 16.35, 14.44], [-4.65, 15.82, 16.06], [-2.09, 12.91, 16.06], [-5.09, 16.35, 17.68], [-2.54, 12.39, 17.68], [-6.89, 10.75, 17.97], [-4.33, 12.24, 17.97], [-4.33, 15.11, 18.8], [-6.89, 7.87, 18.8], [-7.65, 9.51, 19.09], [-5.09, 13.47, 19.09], [-4.7, 12.98, 20.72], [-7.22, 10.04, 20.69], [-5.02, 13.44, 22.4], [-7.58, 9.55, 22.35], [-6.87, 7.89, 22.63], [-4.28, 15.12, 22.68], [-4.28, 12.23, 23.51], [-6.76, 10.79, 23.38], [-2.52, 12.49, 23.9], [-5.0, 16.41, 23.75], [-2.08, 12.81, 25.5], [0.44, 4.37, 6.6], [0.08, 4.79, 8.15], [-7.68, 12.28, 8.75], [3.39, 5.01, 8.69], [-9.43, 12.25, 8.69], [0.77, 3.69, 9.54], [-6.83, 13.68, 9.4], [2.55, 3.78, 9.78], [0.06, 2.04, 9.78], [0.4, 1.45, 11.4], [3.01, 4.27, 11.4], [0.02, 1.98, 13.03], [2.57, 3.77, 13.03], [-6.89, 13.62, 13.31], [0.78, 3.62, 13.31], [-9.44, 12.24, 14.15], [3.33, 5.0, 14.15], [-7.65, 12.39, 14.44], [0.02, 4.85, 14.44], [0.46, 4.33, 16.06], [-7.2, 12.91, 16.06], [0.02, 4.85, 17.68], [-7.65, 12.39, 17.68], [3.33, 5.0, 17.97], [-9.44, 12.24, 17.97], [0.78, 3.62, 18.8], [-6.89, 13.62, 18.8], [2.57, 3.77, 19.09], [0.02, 1.98, 19.09], [0.35, 1.39, 20.67], [3.11, 4.27, 20.7], [0.08, 2.01, 22.28], [2.66, 3.79, 22.33], [-6.8, 13.7, 22.82], [0.81, 3.7, 22.37], [-9.34, 12.24, 23.24], [3.38, 5.05, 23.5], [-7.59, 12.34, 23.75], [0.09, 4.83, 23.65], [-7.73, 12.36, 25.53], [0.44, 10.11, 6.6], [0.08, 10.54, 8.15], [2.54, 6.53, 8.75], [-1.72, 5.01, 8.69], [0.79, 6.51, 8.69], [0.77, 9.43, 9.54], [-1.73, 2.19, 9.4], [-2.55, 3.78, 9.78], [0.06, 7.79, 9.78], [0.4, 7.2, 11.4], [-2.1, 4.27, 11.4], [0.02, 7.73, 13.03], [-2.54, 3.77, 13.03], [-1.78, 2.13, 13.31], [0.78, 9.37, 13.31], [0.78, 6.49, 14.15], [-1.78, 5.0, 14.15], [2.57, 6.64, 14.44], [0.02, 10.6, 14.44], [0.46, 10.07, 16.06], [3.02, 7.17, 16.06], [0.02, 10.6, 17.68], [2.57, 6.64, 17.68], [-1.78, 5.0, 17.97], [0.78, 6.49, 17.97], [0.78, 9.37, 18.8], [-1.78, 2.13, 18.8], [-2.54, 3.77, 19.09], [0.02, 7.73, 19.09], [0.49, 7.24, 20.73], [-2.1, 4.24, 20.73], [0.04, 7.71, 22.35], [-2.45, 3.77, 22.37], [-1.67, 2.19, 22.83], [0.88, 9.32, 22.74], [0.83, 6.51, 23.5], [-1.7, 5.04, 23.42], [2.62, 6.66, 23.88], [-0.02, 10.76, 23.24], [2.67, 7.04, 25.69], [-7.27, 10.56, 38.52], [-7.0, 7.74, 38.1], [-5.33, 16.55, 38.09], [-3.25, 4.56, 36.63], [-0.53, 2.15, 36.19], [-8.49, 11.65, 35.99], [-5.05, 6.16, 35.25], [-8.25, 8.86, 35.2], [0.32, 9.1, 34.44], [2.55, 7.14, 34.28], [-4.96, 16.23, 33.8], [-2.68, 4.05, 32.46], [-6.17, 7.16, 31.97], [-3.31, 7.11, 31.82], [-6.97, 10.39, 31.38], [2.44, 7.3, 29.41], [-4.79, 15.84, 29.71], [-7.44, 8.18, 29.39], [0.78, 8.83, 27.83], [-4.63, 8.25, 28.46], [-1.39, 2.73, 27.08], [0.49, 1.52, 29.32], [-6.49, 9.88, 27.24], [-9.36, 11.24, 26.2], [-4.72, 13.43, 38.52], [-4.44, 10.61, 38.1], [-7.88, 13.67, 38.09], [-0.7, 7.44, 36.63], [2.03, 5.02, 36.19], [-5.94, 14.52, 35.99], [-2.5, 9.03, 35.25], [-5.7, 11.73, 35.2], [-2.24, 6.23, 34.44], [-0.01, 4.27, 34.28], [-7.51, 13.35, 33.8], [-0.12, 6.93, 32.46], [-3.62, 10.04, 31.97], [-0.75, 9.98, 31.82], [-4.19, 13.03, 31.54], [-0.22, 4.53, 29.27], [-6.85, 12.96, 29.98], [-4.79, 11.0, 29.35], [-1.64, 5.84, 27.04], [-2.07, 11.19, 28.35], [1.33, 5.97, 27.12], [-6.63, 15.47, 27.56], [-3.98, 12.86, 27.25], [1.02, 3.47, 25.63]], "largest_force_eV_per_A": 0.092}, "notes_on_the_results": {"warnings": ["Alone, the slab of Ge₂ON₂ has states deep in its gap, as a face that isn't fully reconstructed does. Its bare levels, the dipole and the work may therefore be far from a real surface's, and so may the line-up where the crystals hardly bond.", "ZrTe₅ has few states at its Fermi level, which its faces, strain or doping can therefore move, and it's calculated without spin–orbit coupling. On this k-mesh its slab shows a gap of 0.12 eV, within which that level is unsure, and the standard errors allow half of it.", "The joined cell has rearranged, moving an atom of Te in ZrTe₅ by 2.3 Å, and another search could end elsewhere.", "In the joined cell, through much of the slab of ZrTe₅, some distances between neighbours have changed by about 0.4 Å beyond any strain, so it may no longer have the structure that is named."]}, "run_times": ["structure search with the learned potential PET-MAD and D3 (208 atoms): 790 s on 16 vCPUs (AMD EPYC).", "r²SCAN+rVV10 potentials and edges of a bulk crystal in our DFT code (10 atoms): 5 s on 16 vCPUs (AMD EPYC).", "HSE06 band edges of a bulk crystal in our DFT code (10 atoms): 33 s on 16 vCPUs (AMD EPYC).", "r²SCAN+rVV10 relaxation of a slab in our DFT code, 6 runs (48 to 208 atoms): 88 to 3,720 s each on 16 vCPUs (Intel Xeon).", "r²SCAN+rVV10 single point of a slab in our DFT code, 3 runs (160 to 208 atoms): 287 to 775 s each on 60 vCPUs (AMD EPYC, Intel Xeon).", "r²SCAN+rVV10 single point of a slab in our DFT code, 3 runs (48 to 160 atoms): 102 to 465 s each on 16 vCPUs (Intel Xeon)."]}